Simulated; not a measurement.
{"material": "Pm-3m HoHg(110) on C2/c LaNbO₄(010)", "family": "metals on semiconductors and insulators", "design": {"substrate": "LaNbO4", "film": "HoHg", "fit": 1}, "method": "One abrupt interface between two stoichiometric slabs in vacuum, at 0 K, with the film strained to the substrate. Indices are on the axes of each space group's standard setting. Each crystal was relaxed beforehand in r²SCAN+rVV10 in VASP. The learned potential PET-MAD ranked its faces and endings, and with D3 chose the arrangement, and but for magnetic metals and some other magnets set the film's thinning and inner displacements and each slab's far face, which DFT holds as they are. r²SCAN+rVV10 in our DFT code (PAW, 480 eV, dipole correction) relaxed up to 6 Å on each side of the interface, and the same atoms of each slab alone, for up to three pairs of endings. The values are those of the pair with the highest work of separation less the cost of its two cuts, which is the potential's less what the bare slabs gain in DFT. Band edges are those of the unstrained bulk crystals in HSE06, plus any spin–orbit shift from r²SCAN in VASP, lined up by the atoms' potentials in each slab's middle, and followed to the interface along any field there.", "check_against_measurements": {"summary": "The barriers were compared with published measurements on 249 pairs, whatever face was measured and with a pair's two barriers related by its measured gap, and were 0.45 eV off for electrons and 0.53 for holes (root mean square), with the largest misses on wide gaps. Their differences between two substrates under one metal beat predicting none, though for electrons only narrowly without the gaps of over 5 eV, but those between two metals on one substrate didn't: they were 0.44 eV off against 0.38, though 70% of those measured at 0.2 eV or more had the right sign. The works were compared with those of 62 pairs, mostly from liquid drops on ceramics or glass and then raised by 28% (the median by which the solid metals' calculated surface energies exceed their liquids' measured surface tensions), and were 0.76 J/m² too high on average, most of all on nitrides, SiC and diamond, and their differences were worse than predicting none (1.04 against 0.54 J/m²). The dipole is unchecked. Where two metals' barriers were calculated to differ by 0.65 eV or more, the measured difference was typically a third of that, so a ranking of metals is the calculation's, and may not hold in real contacts. The 25 electron barriers that were calculated at 0.6 eV or less, with 1.5 eV or more for holes, were 0.5 eV too low on average. About a fifth of the library was added after this comparison: most of its magnets, ordered alloys and semimetals, every crystal of over 24 atoms, and those with Pr, Nd or a noble gas. Eleven electron barriers with those metals, seven of them Cr's, were then 0.77 eV off, or 0.43 without Cr on BN, which was 2.2 eV too low. Three more were stopped unfinished.", "properties": {"electron barrier": {"bar": "missed, with an error in a change of substrate of 0.63 eV, against a bar of 0.40 and 1.31 for predicting no change", "least_change_taken_as_resolved": "0.65 eV"}, "hole barrier": {"bar": "missed, with an error in a change of substrate of 0.80 eV, against a bar of 0.40 and 1.71 for predicting no change", "least_change_taken_as_resolved": "0.8 eV"}}, "failed": {"a barrier's change between two metals on one substrate": "an error of 0.44 eV, against a bar of 0.40 and 0.38 for predicting no change", "work of separation": "an error in a change of 1.04 J/m², against a bar of 0.45 and 0.54 for predicting no change"}}, "known_limit": "Against measurements of liquid metals on crystals with a gap, this method's works of separation did worse than predicting no change. They are those of ideal, clean faces, and can be many times the measured ones, above all on diamond, SiC and nitrides. Where our DFT code holds a lanthanide's 4f shell in the core, it uses pslibrary's PAW files with an added f projector. That projector was set by agreement with VASP, so a repeat in VASP isn't wholly independent. Our DFT code often warns that a k-mesh, which is shifted off Γ, lacks the crystal's symmetry. For 107 bulk crystals with that warning, the HSE06 gaps were within 0.1 eV of VASP's. Its effect on the slabs is untested.", "warnings": ["The 4f electrons of Ho are held in the core, as for a trivalent atom, by pslibrary's PAW files with an added f projector that was set by agreement with VASP.", "Nothing tests how far the two crystals would react in time, or whether this interface could be grown. Other faces, endings or oxygen contents can give very different values."], "substrate": {"formula": "LaNbO4", "space_group": "C2/c", "lattice_lengths_A": [7.321, 11.467, 5.193], "face": "(010)", "cells_in_the_ending": 1, "outer_planes_before_relaxing": "O₂, La at 0.9 Å, Nb at 1.2 Å, O₂ at 2.0 Å", "on_the_relaxed_bare_face": "each element's outermost atom lies at a depth of 0.0 Å for O, 0.9 Å for La and 1.1 Å for Nb", "hse06_gap_eV": 5.26, "r2scan_rvv10_gap_without_spin_orbit_coupling_eV": 4.21, "spin_orbit_coupling_included": true, "bare_ionisation_energy_eV": 7.89, "bare_electron_affinity_eV": 2.63}, "film": {"formula": "HoHg", "space_group": "Pm-3m", "lattice_lengths_A": [3.66, 3.66, 3.66], "face": "(110)", "cells_in_the_ending": 1, "outer_planes_before_relaxing": "HoHg, HoHg at 2.6 Å", "on_the_relaxed_bare_face": "each element's outermost atom lies at a depth of 0.0 Å for Ho and 0.0 Å for Hg", "note": "The lattice lengths are the unstrained crystal's, and the bare levels the strained film's.", "bare_work_function_eV": 3.83}, "fit": "3 cells of HoHg(110) on 2 of LaNbO₄(010), with [1-10] along [001], in 57.6 Å² and 126 atoms; the film is strained by +4.4% and −3.0% in the plane and −0.6% along its normal", "values": {"electron_barrier_eV": 0.62, "hole_barrier_eV": 4.64, "work_of_separation_J_per_m2": 1.6, "shortest_distance_across_A": 2.14, "interface_dipole_eV": 0.58}, "standard_errors": {}, "definitions": {"electron_barrier_eV": "The substrate's conduction edge less the Fermi level.", "hole_barrier_eV": "The Fermi level less the substrate's valence edge.", "work_of_separation_J_per_m2": "The energy to part the interface into two relaxed slabs, with the film still strained.", "shortest_distance_across_A": "The shortest distance between an atom of the substrate and one of the film.", "interface_dipole_eV": "How far joining raises the film's levels against the substrate's, from where a common vacuum level puts them."}, "search": ["the learned potential PET-MAD, with D3's dispersion, relaxed 32 placings, and has a work of separation of 1.53 J/m² for this one", "LaNbO₄ ends, before relaxing and in one cell of its face, in O₂, La at 0.9 Å, Nb at 1.2 Å, O₂ at 2.0 Å", "HoHg ends, before relaxing and in one cell of its face, in HoHg, HoHg at 2.6 Å", "the potential has no spin, and was given Y in place of Ho"], "other_endings": [], "bonding": "shortest distance across 2.14 Å (Ho–O, the film's atom first); contacts within 1.17 times their covalent radii and 0.7 Å of both atoms' shortest: Ho–O 8.7 per nm² at 2.14–2.44 Å, Hg–La 5.2 per nm² at 3.21–3.73 Å", "structure": {"cell_A": [[5.193, 0.0, 0.0], [0.817, 11.083, 0.0], [0.0, 0.0, 48.0]], "symbols": "O O La Nb O O O O Nb La O O O O La Nb O O O O Nb La O O O O La Nb O O O O Nb La O O O O La Nb O O O O Nb La O O O O La Nb O O O O Nb La O O O O La Nb O O O O Nb La O O O O La Nb O O O O Nb La O O O O La Nb O O O O Nb La O O Ho Hg Ho Hg Ho Hg Ho Hg Ho Hg Ho Hg Ho Hg Ho Hg Ho Hg Ho Hg Ho Hg Ho Hg Ho Hg Ho Hg Ho Hg", "substrate_atoms": 96, "positions_from_the_learned_potential_A": [[5.26, 4.47, 6.8], [2.93, 1.09, 6.8], [1.5, 2.78, 7.68], [3.89, 0.01, 7.91], [3.06, 4.28, 8.7], [5.14, 1.27, 8.7], [2.46, 1.34, 9.51], [0.54, 4.21, 9.51], [1.71, 5.54, 10.27], [4.1, 2.77, 10.6], [0.11, 0.82, 11.44], [2.89, 4.72, 11.44], [2.68, 1.94, 12.48], [0.33, 3.6, 12.48], [3.89, 0.0, 13.35], [1.5, 2.77, 13.65], [0.37, 1.46, 14.47], [2.64, 4.08, 14.47], [5.23, 4.08, 15.21], [2.96, 1.46, 15.21], [4.1, 2.77, 16.02], [1.71, 5.54, 16.32], [2.92, 3.6, 17.19], [5.28, 1.94, 17.19], [5.48, 4.71, 18.22], [2.72, 0.83, 18.22], [1.5, 2.77, 19.08], [3.89, 0.0, 19.38], [3.17, 4.23, 20.2], [5.03, 1.31, 20.2], [2.43, 1.31, 20.94], [0.57, 4.23, 20.94], [1.71, 5.54, 21.76], [4.1, 2.77, 22.06], [0.12, 0.83, 22.92], [2.88, 4.71, 22.92], [2.66, 1.96, 23.95], [0.33, 3.58, 23.98], [4.71, 11.08, 24.74], [1.51, 2.76, 25.16], [0.21, 1.48, 25.98], [2.81, 4.0, 25.97], [5.47, 3.97, 26.65], [2.71, 1.49, 26.58], [4.09, 2.7, 27.28], [1.71, 5.52, 27.79], [3.5, 3.98, 28.57], [4.56, 1.35, 28.57], [5.67, 10.01, 6.8], [3.34, 6.63, 6.8], [1.91, 8.32, 7.68], [4.3, 5.55, 7.91], [3.47, 9.82, 8.7], [5.55, 6.81, 8.7], [2.87, 6.88, 9.51], [0.95, 9.75, 9.51], [1.3, 0.0, 10.27], [4.51, 8.32, 10.6], [0.52, 6.36, 11.44], [3.3, 10.26, 11.44], [3.09, 7.48, 12.48], [0.73, 9.14, 12.48], [4.3, 5.54, 13.35], [1.91, 8.31, 13.65], [0.78, 7.0, 14.47], [3.05, 9.62, 14.47], [5.64, 9.62, 15.21], [3.37, 7.0, 15.21], [4.51, 8.31, 16.02], [2.11, 11.08, 16.32], [3.33, 9.14, 17.19], [5.68, 7.48, 17.19], [5.89, 10.25, 18.22], [3.13, 6.37, 18.22], [1.91, 8.31, 19.08], [4.3, 5.54, 19.38], [3.58, 9.77, 20.2], [5.44, 6.85, 20.2], [2.84, 6.85, 20.94], [0.98, 9.77, 20.94], [2.11, 11.08, 21.76], [4.51, 8.31, 22.06], [0.53, 6.37, 22.92], [3.29, 10.25, 22.92], [3.1, 7.51, 24.0], [0.76, 9.13, 23.96], [4.3, 5.53, 24.76], [1.91, 8.32, 25.17], [0.6, 7.07, 25.95], [3.21, 9.59, 26.02], [5.87, 9.59, 26.61], [3.12, 7.08, 26.67], [4.51, 8.34, 27.28], [2.12, 11.07, 27.75], [4.07, 9.54, 28.75], [5.14, 7.05, 28.54], [4.16, 3.98, 41.19], [1.69, 5.84, 41.2], [1.56, 3.99, 38.57], [4.29, 5.83, 38.6], [4.16, 3.98, 35.96], [1.7, 5.83, 35.96], [1.56, 3.96, 33.4], [4.33, 5.88, 33.22], [4.14, 3.93, 30.64], [1.79, 5.87, 31.02], [4.43, 7.68, 41.19], [1.97, 9.53, 41.2], [1.83, 7.68, 38.57], [4.57, 9.53, 38.6], [4.43, 7.68, 35.96], [1.97, 9.52, 35.96], [1.83, 7.69, 33.43], [4.54, 9.54, 33.2], [4.45, 7.73, 30.5], [1.87, 9.54, 30.98], [3.88, 0.29, 41.19], [1.42, 2.14, 41.2], [1.29, 0.29, 38.57], [4.02, 2.14, 38.6], [3.88, 0.29, 35.96], [1.42, 2.14, 35.96], [1.28, 0.29, 33.36], [4.01, 2.07, 33.21], [3.86, 0.18, 30.36], [1.51, 2.09, 30.91]], "relaxed_positions_A": [[5.26, 4.47, 6.8], [2.93, 1.09, 6.8], [1.5, 2.78, 7.68], [3.89, 0.01, 7.91], [3.06, 4.28, 8.7], [5.14, 1.27, 8.7], [2.46, 1.34, 9.51], [0.54, 4.21, 9.51], [1.71, 5.54, 10.27], [4.1, 2.77, 10.6], [0.11, 0.82, 11.44], [2.89, 4.72, 11.44], [2.68, 1.94, 12.48], [0.33, 3.6, 12.48], [3.89, 0.0, 13.35], [1.5, 2.77, 13.65], [0.37, 1.46, 14.47], [2.64, 4.08, 14.47], [5.23, 4.08, 15.21], [2.96, 1.46, 15.21], [4.1, 2.77, 16.02], [1.71, 5.54, 16.32], [2.92, 3.6, 17.19], [5.28, 1.94, 17.19], [5.48, 4.71, 18.22], [2.72, 0.83, 18.22], [1.5, 2.77, 19.08], [3.89, 0.0, 19.38], [3.17, 4.23, 20.2], [5.03, 1.31, 20.2], [2.43, 1.31, 20.94], [0.57, 4.23, 20.94], [1.71, 5.54, 21.76], [4.1, 2.77, 22.06], [0.12, 0.83, 22.92], [2.88, 4.71, 22.92], [2.66, 1.95, 23.92], [0.34, 3.59, 23.95], [4.7, 11.09, 24.77], [1.51, 2.76, 25.15], [0.21, 1.49, 25.95], [2.82, 3.98, 25.96], [5.5, 3.97, 26.61], [2.7, 1.49, 26.54], [4.1, 2.69, 27.3], [1.71, 5.48, 27.81], [3.67, 4.02, 28.59], [4.45, 1.26, 28.55], [5.67, 10.01, 6.8], [3.34, 6.63, 6.8], [1.91, 8.32, 7.68], [4.3, 5.55, 7.91], [3.47, 9.82, 8.7], [5.55, 6.81, 8.7], [2.87, 6.88, 9.51], [0.95, 9.75, 9.51], [1.3, 0.0, 10.27], [4.51, 8.32, 10.6], [0.52, 6.36, 11.44], [3.3, 10.26, 11.44], [3.09, 7.48, 12.48], [0.73, 9.14, 12.48], [4.3, 5.54, 13.35], [1.91, 8.31, 13.65], [0.78, 7.0, 14.47], [3.05, 9.62, 14.47], [5.64, 9.62, 15.21], [3.37, 7.0, 15.21], [4.51, 8.31, 16.02], [2.11, 11.08, 16.32], [3.33, 9.14, 17.19], [5.68, 7.48, 17.19], [5.89, 10.25, 18.22], [3.13, 6.37, 18.22], [1.91, 8.31, 19.08], [4.3, 5.54, 19.38], [3.58, 9.77, 20.2], [5.44, 6.85, 20.2], [2.84, 6.85, 20.94], [0.98, 9.77, 20.94], [2.11, 11.08, 21.76], [4.51, 8.31, 22.06], [0.53, 6.37, 22.92], [3.29, 10.25, 22.92], [3.08, 7.49, 23.97], [0.76, 9.14, 23.95], [4.31, 5.52, 24.8], [1.91, 8.31, 25.17], [0.58, 7.08, 25.94], [3.2, 9.57, 26.0], [5.87, 9.59, 26.62], [3.09, 7.09, 26.65], [4.51, 8.33, 27.29], [2.12, 11.09, 27.77], [4.07, 9.49, 28.79], [5.05, 6.99, 28.53], [4.15, 4.01, 41.03], [1.69, 5.86, 41.05], [1.56, 4.01, 38.42], [4.29, 5.86, 38.45], [4.16, 4.01, 35.81], [1.7, 5.86, 35.81], [1.56, 3.98, 33.33], [4.35, 5.95, 33.13], [4.14, 4.0, 30.68], [1.79, 5.9, 30.99], [4.43, 7.7, 41.03], [1.97, 9.56, 41.05], [1.83, 7.71, 38.42], [4.57, 9.55, 38.45], [4.43, 7.7, 35.81], [1.97, 9.55, 35.81], [1.85, 7.74, 33.35], [4.56, 9.58, 33.13], [4.46, 7.77, 30.47], [1.84, 9.53, 30.92], [3.88, 0.32, 41.03], [1.42, 2.17, 41.05], [1.29, 0.32, 38.42], [4.02, 2.16, 38.45], [3.88, 0.31, 35.81], [1.42, 2.16, 35.81], [1.26, 0.34, 33.26], [3.96, 2.04, 33.07], [3.82, 0.18, 30.35], [1.49, 2.16, 30.8]], "largest_force_eV_per_A": 0.069}, "run_times": ["structure search with the learned potential PET-MAD and D3 (126 atoms): 202 s on 16 vCPUs (Intel Xeon).", "r²SCAN+rVV10 potentials and edges of a bulk crystal in our DFT code (12 atoms): 7 s on 16 vCPUs (AMD EPYC).", "HSE06 band edges of a bulk crystal in our DFT code (12 atoms): 18 s on 16 vCPUs (Intel Xeon).", "r²SCAN+rVV10 relaxation of a slab in our DFT code, 3 runs (30 to 126 atoms): 59 to 585 s each on 16 vCPUs (Intel Xeon).", "r²SCAN+rVV10 single point of a slab in our DFT code, 3 runs (30 to 126 atoms): 61 to 354 s each on 16 vCPUs (Intel Xeon)."]}